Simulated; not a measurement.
{"material": "Pm-3n W(110) on Pm-3m PbTiO₃(110)", "family": "metals on semiconductors and insulators", "design": {"substrate": "PbTiO3 Pm-3m", "film": "W Pm-3n", "fit": 1}, "method": "One abrupt interface between two stoichiometric slabs in vacuum, at 0 K, with the film strained to the substrate. Indices are on the axes of each space group's standard setting. Each crystal was relaxed beforehand in r²SCAN+rVV10 in VASP. The learned potential PET-MAD ranked its faces and endings, and with D3 chose the arrangement, and but for magnetic metals and some other magnets set the film's thinning and inner displacements and each slab's far face, which DFT holds as they are. r²SCAN+rVV10 in our DFT code (PAW, 480 eV, dipole correction) relaxed up to 6 Å on each side of the interface, and the same atoms of each slab alone, for up to three pairs of endings. The values are those of the pair with the highest work of separation less the cost of its two cuts, which is the potential's less what the bare slabs gain in DFT. Band edges are those of the unstrained bulk crystals in HSE06, plus any spin–orbit shift from r²SCAN in VASP, lined up by the atoms' potentials in each slab's middle, and followed to the interface along any field there.", "check_against_measurements": {"summary": "The barriers were compared with published measurements on 249 pairs, whatever face was measured and with a pair's two barriers related by its measured gap, and were 0.45 eV off for electrons and 0.53 for holes (root mean square), with the largest misses on wide gaps. Their differences between two substrates under one metal beat predicting none, though for electrons only narrowly without the gaps of over 5 eV, but those between two metals on one substrate didn't: they were 0.44 eV off against 0.38, though 70% of those measured at 0.2 eV or more had the right sign. The works were compared with those of 62 pairs, mostly from liquid drops on ceramics or glass and then raised by 28% (the median by which the solid metals' calculated surface energies exceed their liquids' measured surface tensions), and were 0.76 J/m² too high on average, most of all on nitrides, SiC and diamond, and their differences were worse than predicting none (1.04 against 0.54 J/m²). The dipole is unchecked. Where two metals' barriers were calculated to differ by 0.65 eV or more, the measured difference was typically a third of that, so a ranking of metals is the calculation's, and may not hold in real contacts. The 25 electron barriers that were calculated at 0.6 eV or less, with 1.5 eV or more for holes, were 0.5 eV too low on average. About a fifth of the library was added after this comparison: most of its magnets, ordered alloys and semimetals, every crystal of over 24 atoms, and those with Pr, Nd or a noble gas. Eleven electron barriers with those metals, seven of them Cr's, were then 0.77 eV off, or 0.43 without Cr on BN, which was 2.2 eV too low. Three more were stopped unfinished.", "properties": {"electron barrier": {"bar": "missed, with an error in a change of substrate of 0.63 eV, against a bar of 0.40 and 1.31 for predicting no change", "least_change_taken_as_resolved": "0.65 eV"}, "hole barrier": {"bar": "missed, with an error in a change of substrate of 0.80 eV, against a bar of 0.40 and 1.71 for predicting no change", "least_change_taken_as_resolved": "0.8 eV"}}, "failed": {"a barrier's change between two metals on one substrate": "an error of 0.44 eV, against a bar of 0.40 and 0.38 for predicting no change", "work of separation": "an error in a change of 1.04 J/m², against a bar of 0.45 and 0.54 for predicting no change"}}, "known_limit": "Against measurements of liquid metals on crystals with a gap, this method's works of separation did worse than predicting no change. They are those of ideal, clean faces, and can be many times the measured ones, above all on diamond, SiC and nitrides.", "warnings": ["Nothing tests how far the two crystals would react in time, or whether this interface could be grown. Other faces, endings or oxygen contents can give very different values."], "caution": "Some of these results are doubtful; see the notes after them.", "substrate": {"formula": "PbTiO3", "space_group": "Pm-3m", "lattice_lengths_A": [3.93, 3.93, 3.93], "face": "(110)", "cells_in_the_ending": 1, "outer_planes_before_relaxing": "O, PbTiO at 1.4 Å, O₂ at 2.8 Å (the cut goes through a plane of O₂, and leaves it partly filled, with O)", "on_the_relaxed_bare_face": "each element's outermost atom lies at a depth of 0.0 Å for Pb, 1.1 Å for O and 2.6 Å for Ti", "hse06_gap_eV": 2.71, "r2scan_rvv10_gap_without_spin_orbit_coupling_eV": 1.91, "spin_orbit_coupling_included": true, "bare_ionisation_energy_eV": 5.04, "bare_electron_affinity_eV": 2.33}, "film": {"formula": "W", "space_group": "Pm-3n", "lattice_lengths_A": [5.037, 5.037, 5.037], "face": "(110)", "cells_in_the_ending": 1, "outer_planes_before_relaxing": "W, W₂ at 0.9 Å, W₂ at 1.8 Å, W₂ at 2.7 Å (the cut goes through a plane of W₂, and leaves it partly filled, with W)", "note": "The lattice lengths are the unstrained crystal's, and the bare levels the strained film's.", "bare_work_function_eV": 3.97}, "fit": "2 cells of W(110) on 3 of PbTiO₃(110), with [1-10] along [1-11], in 65.5 Å² and 169 atoms; the film is strained by −4.5% and −4.5% in the plane and +4.2% along its normal", "values": {"electron_barrier_eV": 0.24, "hole_barrier_eV": 2.47, "work_of_separation_J_per_m2": 3.07, "shortest_distance_across_A": 1.9, "interface_dipole_eV": 1.4}, "standard_errors": {"electron_barrier_eV": 0.2, "hole_barrier_eV": 0.2, "interface_dipole_eV": 0.2}, "definitions": {"electron_barrier_eV": "The substrate's conduction edge less the Fermi level.", "hole_barrier_eV": "The Fermi level less the substrate's valence edge.", "work_of_separation_J_per_m2": "The energy to part the interface into two relaxed slabs, with the film still strained.", "shortest_distance_across_A": "The shortest distance between an atom of the substrate and one of the film.", "interface_dipole_eV": "How far joining raises the film's levels against the substrate's, from where a common vacuum level puts them.", "standard_errors": "Rough allowances for tied endings, a field in a slab, charge in r²SCAN's bands or a semimetal's gap on the k-mesh. They aren't statistical, and leave out the method's own error."}, "search": ["the learned potential PET-MAD, with D3's dispersion, relaxed 30 placings of 2 pairs of endings, and has a work of separation of 3.10 J/m² for this one", "PbTiO₃ ends, before relaxing and in one cell of its face, in O, PbTiO at 1.4 Å, O₂ at 2.8 Å (the cut goes through a plane of O₂, and leaves it partly filled, with O)", "W ends, before relaxing and in one cell of its face, in W, W₂ at 0.9 Å, W₂ at 1.8 Å, W₂ at 2.7 Å (the cut goes through a plane of W₂, and leaves it partly filled, with W)"], "other_endings": ["in the same DFT with W ending in W₂, W₂ at 0.9 Å, W₂ at 1.8 Å, W₂ at 2.7 Å, which ranks 0.21 J/m² behind: electron barrier 0.43 eV, hole barrier 2.28 eV, dipole +1.93 eV and work of separation 2.67 J/m², with a bare work function of 4.69 eV for W and W–O nearest across (its joined cell's furthest atom, of Pb, moved 2.97 Å; less sure, for charge in r²SCAN's own bands, a rearranged joined cell, a rearranged bare slab and the start of a reaction or of mixing)"], "bonding": "shortest distance across 1.90 Å (W–O, the film's atom first); contacts within 1.17 times their covalent radii and 0.7 Å of both atoms' shortest: W–O 12.2 per nm² at 1.90–2.17 Å, W–Pb 7.6 per nm² at 2.83–3.20 Å", "structure": {"cell_A": [[3.93, 5.557, 0.0], [-7.859, 5.557, 0.0], [0.0, 0.0, 50.4]], "symbols": "O Pb Ti O O O Pb Ti O O O Pb Ti O O O Pb Ti O O O Pb Ti O O O Pb Ti O O O Pb Ti O O O Pb Ti O O O Pb Ti O O O Pb Ti O O O Pb Ti O O O Pb Ti O O O Pb Ti O O O Pb Ti O O O Pb Ti O O O Pb Ti O O O Pb Ti O O O Pb Ti O O O Pb Ti O O O Pb Ti O O O Pb Ti O O W W W W W W W W W W W W W W W W W W W W W W W W W W W W W W W W W W W W W W W W W W W W W W W W W W W W W W W W W W W W W W W W", "substrate_atoms": 105, "positions_from_the_learned_potential_A": [[-1.95, 9.39, 7.6], [-3.91, 4.95, 8.06], [-1.95, 8.39, 9.24], [-3.92, 8.41, 9.06], [-1.96, 6.78, 10.21], [-1.97, 9.64, 10.51], [-3.88, 8.59, 11.93], [-1.88, 5.71, 11.71], [-3.94, 5.51, 11.85], [-5.89, 4.17, 13.17], [-1.96, 6.95, 13.17], [-3.93, 5.56, 14.56], [-1.96, 8.34, 14.56], [-3.93, 8.34, 14.56], [-1.96, 6.95, 15.95], [-1.96, 9.73, 15.95], [-3.93, 8.34, 17.34], [-1.96, 5.56, 17.34], [-3.93, 5.56, 17.34], [-1.96, 9.73, 18.73], [-1.96, 6.95, 18.73], [-3.93, 5.56, 20.12], [-1.96, 8.34, 20.12], [-3.93, 8.34, 20.12], [-1.94, 6.92, 21.5], [-1.94, 9.69, 21.55], [-4.0, 8.5, 22.75], [-1.89, 5.65, 22.86], [-3.86, 5.56, 22.98], [-5.75, 4.16, 24.27], [-1.78, 6.93, 24.29], [-3.88, 5.74, 25.37], [-1.9, 8.29, 25.51], [-3.96, 8.23, 25.34], [-2.22, 7.19, 27.06], [1.98, 3.83, 7.6], [-3.91, 10.51, 8.06], [1.98, 2.84, 9.24], [0.01, 2.86, 9.06], [-5.89, 6.78, 10.21], [1.96, 4.08, 10.51], [0.04, 3.03, 11.93], [-5.81, 5.71, 11.71], [-3.94, 11.07, 11.85], [1.96, 4.17, 13.17], [-5.89, 6.95, 13.17], [0.0, 0.0, 14.56], [-5.89, 8.34, 14.56], [0.0, 2.78, 14.56], [-5.89, 6.95, 15.95], [1.96, 4.17, 15.95], [0.0, 2.78, 17.34], [-5.89, 5.56, 17.34], [0.0, 0.0, 17.34], [1.96, 4.17, 18.73], [-5.89, 6.95, 18.73], [0.0, 0.0, 20.12], [-5.89, 8.34, 20.12], [0.0, 2.78, 20.12], [-5.92, 6.88, 21.53], [1.96, 4.05, 21.57], [0.06, 2.97, 22.75], [-6.06, 5.57, 22.94], [-3.97, 11.0, 22.91], [1.79, 4.15, 24.36], [-6.01, 6.89, 24.36], [-3.03, 10.19, 27.42], [-5.81, 8.33, 25.47], [-0.08, 2.5, 26.14], [-5.61, 7.99, 27.47], [-1.95, 3.83, 7.6], [0.02, 4.95, 8.06], [-1.95, 2.84, 9.24], [-3.92, 2.86, 9.06], [1.97, 6.78, 10.21], [-1.97, 4.08, 10.51], [-3.88, 3.03, 11.93], [2.05, 5.71, 11.71], [-0.01, 5.51, 11.85], [-1.96, 4.17, 13.17], [1.96, 6.95, 13.17], [0.0, 5.56, 14.56], [-1.96, 2.78, 14.56], [-0.0, 8.34, 14.56], [-1.96, 1.39, 15.95], [-1.96, 4.17, 15.95], [-0.0, 8.34, 17.34], [1.96, 5.56, 17.34], [0.0, 5.56, 17.34], [-1.96, 4.17, 18.73], [1.96, 6.95, 18.73], [0.0, 5.56, 20.12], [-1.96, 2.78, 20.12], [-0.0, 8.34, 20.12], [1.98, 6.92, 21.55], [-1.98, 4.13, 21.55], [-3.92, 2.99, 22.75], [1.9, 5.72, 23.07], [0.02, 5.47, 22.78], [-1.92, 4.14, 24.36], [1.84, 7.0, 24.39], [0.72, 6.07, 27.65], [-1.93, 2.88, 25.61], [-3.98, 3.09, 26.13], [-2.03, 4.2, 27.2], [-3.45, 8.92, 42.8], [2.73, 5.16, 41.98], [-5.99, 5.32, 41.93], [-5.49, 8.11, 40.91], [0.4, 3.95, 40.9], [-0.1, 1.15, 40.25], [-3.02, 9.52, 40.1], [-5.5, 6.02, 39.15], [2.36, 4.63, 39.15], [0.87, 2.53, 38.25], [-4.03, 8.1, 38.24], [-7.47, 5.32, 37.33], [-1.57, 1.16, 37.34], [1.85, 3.92, 36.39], [-5.01, 6.72, 36.39], [-3.54, 8.79, 35.47], [0.39, 1.85, 35.46], [2.85, 5.33, 34.55], [-6.01, 5.31, 34.55], [-5.5, 8.1, 33.62], [0.39, 3.93, 33.61], [-0.1, 1.17, 32.71], [-3.06, 9.47, 32.69], [-5.48, 6.04, 31.78], [2.34, 4.61, 31.81], [0.92, 2.6, 30.8], [-4.04, 8.04, 30.72], [-7.47, 5.37, 30.12], [-1.55, 1.17, 30.06], [2.14, 3.88, 28.98], [-5.09, 6.45, 28.9], [0.28, 1.94, 28.02], [0.48, 6.14, 42.8], [-1.2, 7.93, 41.98], [-2.06, 2.54, 41.93], [-1.56, 5.33, 40.91], [-3.53, 6.73, 40.9], [-4.03, 3.93, 40.25], [0.91, 6.74, 40.1], [-1.57, 3.24, 39.15], [-1.57, 7.41, 39.15], [-3.06, 5.31, 38.25], [-0.1, 5.32, 38.24], [-3.54, 2.55, 37.33], [-5.5, 3.94, 37.34], [-2.08, 6.7, 36.39], [-1.08, 3.94, 36.39], [0.39, 6.02, 35.47], [-3.54, 4.63, 35.46], [-1.08, 8.11, 34.55], [-2.08, 2.53, 34.55], [-1.58, 5.31, 33.61], [-3.55, 6.7, 33.61], [-4.02, 3.94, 32.66], [0.87, 6.7, 32.68], [-1.57, 3.27, 31.78], [-1.59, 7.35, 31.82], [-3.02, 5.35, 30.68], [-0.1, 5.3, 30.71], [-3.56, 2.52, 30.03], [-1.63, 9.44, 30.12], [-1.95, 7.01, 28.89], [-1.22, 3.77, 28.95], [-3.89, 4.17, 27.98]], "relaxed_positions_A": [[-1.95, 9.39, 7.6], [-3.91, 4.95, 8.06], [-1.95, 8.39, 9.24], [-3.92, 8.41, 9.06], [-1.96, 6.78, 10.21], [-1.97, 9.64, 10.51], [-3.88, 8.59, 11.93], [-1.88, 5.71, 11.71], [-3.94, 5.51, 11.85], [-5.89, 4.17, 13.17], [-1.96, 6.95, 13.17], [-3.93, 5.56, 14.56], [-1.96, 8.34, 14.56], [-3.93, 8.34, 14.56], [-1.96, 6.95, 15.95], [-1.96, 9.73, 15.95], [-3.93, 8.34, 17.34], [-1.96, 5.56, 17.34], [-3.93, 5.56, 17.34], [-1.96, 9.73, 18.73], [-1.96, 6.95, 18.73], [-3.93, 5.56, 20.12], [-1.96, 8.34, 20.12], [-3.93, 8.34, 20.12], [-1.94, 6.93, 21.49], [-1.93, 9.7, 21.54], [-3.98, 8.48, 22.79], [-1.91, 5.64, 22.85], [-3.86, 5.58, 22.94], [-5.75, 4.15, 24.25], [-1.79, 6.95, 24.26], [-3.83, 5.84, 25.48], [-1.83, 8.29, 25.51], [-3.98, 8.25, 25.35], [-2.21, 7.14, 26.99], [1.98, 3.83, 7.6], [-3.91, 10.51, 8.06], [1.98, 2.84, 9.24], [0.01, 2.86, 9.06], [-5.89, 6.78, 10.21], [1.96, 4.08, 10.51], [0.04, 3.03, 11.93], [-5.81, 5.71, 11.71], [-3.94, 11.07, 11.85], [1.96, 4.17, 13.17], [-5.89, 6.95, 13.17], [0.0, 0.0, 14.56], [-5.89, 8.34, 14.56], [0.0, 2.78, 14.56], [-5.89, 6.95, 15.95], [1.96, 4.17, 15.95], [0.0, 2.78, 17.34], [-5.89, 5.56, 17.34], [0.0, 0.0, 17.34], [1.96, 4.17, 18.73], [-5.89, 6.95, 18.73], [0.0, 0.0, 20.12], [-5.89, 8.34, 20.12], [0.0, 2.78, 20.12], [-5.92, 6.9, 21.53], [1.95, 4.07, 21.55], [0.07, 2.95, 22.74], [-6.02, 5.56, 22.95], [-3.97, 11.01, 22.9], [1.78, 4.15, 24.33], [-6.01, 6.9, 24.36], [-2.99, 10.2, 27.36], [-5.83, 8.34, 25.47], [-0.08, 2.48, 26.14], [-5.6, 7.98, 27.45], [-1.95, 3.83, 7.6], [0.02, 4.95, 8.06], [-1.95, 2.84, 9.24], [-3.92, 2.86, 9.06], [1.97, 6.78, 10.21], [-1.97, 4.08, 10.51], [-3.88, 3.03, 11.93], [2.05, 5.71, 11.71], [-0.01, 5.51, 11.85], [-1.96, 4.17, 13.17], [1.96, 6.95, 13.17], [0.0, 5.56, 14.56], [-1.96, 2.78, 14.56], [0.0, 8.34, 14.56], [-1.96, 1.39, 15.95], [-1.96, 4.17, 15.95], [0.0, 8.34, 17.34], [1.96, 5.56, 17.34], [0.0, 5.56, 17.34], [-1.96, 4.17, 18.73], [1.96, 6.95, 18.73], [0.0, 5.56, 20.12], [-1.96, 2.78, 20.12], [0.0, 8.34, 20.12], [1.98, 6.94, 21.55], [-1.98, 4.14, 21.53], [-3.92, 2.96, 22.77], [1.91, 5.71, 23.07], [0.02, 5.49, 22.76], [-1.91, 4.15, 24.35], [1.84, 7.0, 24.39], [0.59, 6.01, 27.71], [-1.91, 2.89, 25.6], [-3.96, 3.07, 26.11], [-2.02, 4.14, 27.18], [-3.47, 8.87, 42.82], [2.71, 5.1, 42.0], [-6.01, 5.27, 41.96], [-5.51, 8.06, 40.93], [0.38, 3.9, 40.93], [-0.12, 1.1, 40.27], [-3.05, 9.47, 40.13], [-5.52, 5.97, 39.17], [2.34, 4.58, 39.18], [0.85, 2.48, 38.28], [-4.06, 8.05, 38.27], [-7.49, 5.27, 37.36], [-1.59, 1.11, 37.36], [1.83, 3.87, 36.41], [-5.03, 6.67, 36.41], [-3.57, 8.74, 35.49], [0.36, 1.8, 35.49], [2.82, 5.28, 34.57], [-6.03, 5.26, 34.57], [-5.53, 8.05, 33.62], [0.37, 3.89, 33.63], [-0.11, 1.13, 32.7], [-3.08, 9.42, 32.69], [-5.51, 5.99, 31.75], [2.33, 4.58, 31.79], [0.89, 2.57, 30.78], [-4.06, 8.01, 30.71], [-7.52, 5.31, 30.04], [-1.57, 1.15, 30.01], [2.08, 3.86, 28.95], [-5.09, 6.46, 28.89], [0.28, 1.95, 28.05], [0.46, 6.09, 42.82], [-1.22, 7.88, 42.0], [-2.08, 2.49, 41.96], [-1.58, 5.28, 40.93], [-3.55, 6.68, 40.93], [-4.05, 3.88, 40.27], [0.88, 6.69, 40.13], [-1.59, 3.19, 39.17], [-1.59, 7.36, 39.18], [-3.08, 5.26, 38.28], [-0.13, 5.27, 38.27], [-3.56, 2.49, 37.36], [-5.52, 3.88, 37.36], [-2.1, 6.65, 36.41], [-1.1, 3.89, 36.41], [0.36, 5.96, 35.49], [-3.57, 4.58, 35.49], [-1.11, 8.06, 34.57], [-2.1, 2.48, 34.57], [-1.6, 5.26, 33.64], [-3.57, 6.65, 33.63], [-4.06, 3.9, 32.67], [0.84, 6.64, 32.69], [-1.6, 3.21, 31.8], [-1.63, 7.3, 31.8], [-3.06, 5.26, 30.69], [-0.13, 5.26, 30.73], [-3.62, 2.47, 30.02], [-1.65, 9.39, 30.04], [-2.09, 6.94, 28.88], [-1.29, 3.73, 28.96], [-3.91, 4.2, 27.96]], "largest_force_eV_per_A": 0.051}, "notes_on_the_results": {"warnings": ["PbTiO₃'s bare levels, and so the dipole, are those of its partly filled plane, and may be far from a real surface's. So may the line-up, where the crystals hardly bond.", "The Fermi level has reached r²SCAN's own conduction band, whose carriers hold it back, so the barriers are less sure. The edges are read just behind the relaxed atoms.", "The joined cell has rearranged, moving an atom of O in PbTiO₃ by 2.6 Å, and another search could end elsewhere.", "The crystals have begun to react or mix, and the values include that. These atoms have lost at least half of their shortest bonds to their own crystal, and are bonded to the other: 1 Pb of PbTiO₃ (from O to W).", "Alone, the slab of PbTiO₃ has rearranged, moving an atom of Pb by 3.5 Å. Its bare levels are that slab's, and the work is measured against it."]}, "run_times": ["structure search with the learned potential PET-MAD and D3 (169 atoms): 898 s on 16 vCPUs (AMD EPYC).", "r²SCAN+rVV10 potentials and edges of a bulk crystal in our DFT code (5 atoms): 7 s on 16 vCPUs (AMD EPYC).", "HSE06 band edges of a bulk crystal in our DFT code (5 atoms): 5 s on 16 vCPUs (AMD EPYC).", "r²SCAN+rVV10 relaxation of a slab in our DFT code, 5 runs (64 to 169 atoms): 91 to 3,035 s each on 16 vCPUs (AMD EPYC).", "r²SCAN+rVV10 single point of a slab in our DFT code, 2 runs (169 atoms): 463 to 479 s each on 60 vCPUs (Intel Xeon).", "r²SCAN+rVV10 single point of a slab in our DFT code, 3 runs (64 to 105 atoms): 136 to 178 s each on 16 vCPUs (AMD EPYC, Intel Xeon)."]}